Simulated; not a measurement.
{"formula": "Cs2NiMoSe4", "space_group": "Fddd", "property": "effective masses", "method": {"name": "r²SCAN+rVV10 without spin–orbit coupling or phonons, as the bare bands' conductivity masses, averaged over each edge's carriers at 300 K", "program": "The DFT code and BoltzTraP2 26.3.1"}, "notes": ["A carrier's mass is the harmonic mean over directions.", "The distance to the next band is the least at one k-point, among the states within 0.1 eV of the edge.", "Coordinates of k are in the reciprocal axes of the conventional cell."], "caution": "Some of these results are doubtful; see the notes after them.", "structure": {"origin_choice": 2, "cell": {"a": 5.532, "b": 14.545, "c": 24.828}, "sites": [["Cs", "16g", 0.125, 0.125, 0.4457], ["Ni", "8a", 0.125, 0.125, 0.125], ["Mo", "8b", 0.125, 0.125, 0.625], ["Se", "32h", 0.1222, 0.2826, 0.3208]], "relaxed_in": "r²SCAN+rVV10", "starting_structure": "a guess, made by putting other elements into another crystal's structure, and relaxing or resizing it with learned potentials"}, "values": {"electron_mass_mₑ": 2.7, "electron_masses_by_direction_mₑ": {"along a": 1.7, "along b": 3.4, "along c": 4.7}, "electron_density_of_states_mass_mₑ": 3.7, "effective_density_of_conduction_states_at_300_K_per_cm3": 1.8e+20, "conduction_bottom_at": "Γ", "distance_to_the_next_conduction_band_eV": 0.0, "hole_mass_mₑ": 3.3, "hole_masses_by_direction_mₑ": {"along a": 1.5, "along b": 4.3, "along c": 29}, "hole_density_of_states_mass_mₑ": 7.3, "effective_density_of_valence_states_at_300_K_per_cm3": 5e+20, "valence_top_at": "near k = (0.47, 0.84, 0.09)", "distance_to_the_next_valence_band_eV": 0.0}, "ground_state": {"method": "r²SCAN+rVV10", "program": "dft", "energy_above_hull_meV_per_atom": 0, "magnetic_order": "none"}, "notes_on_the_results": {"notes": ["The gap of these bands, 0.67 eV, is well under HSE06's with spin–orbit coupling, 1.36, but HSE06 can overstate the gaps of such compounds, so either may be the nearer.", "The remaining notes are on the crystal's structure and ground state.", "At its size, the gap in r²SCAN+rVV10 is typically 20 to 40% too narrow, by our tests, and can be under half the real one."], "on_the_method": {"known_error": "We have no test on bands as narrow as its holes', whose masses depend strongly on the functional, and whose real carriers often hop as small polarons."}}, "run_times": {"this_property": ["r²SCAN+rVV10 single point with band energies, 6 runs (16 atoms, 80 k-points): from 14 s (bands at 2 k-points) to 79 s (bands at 320 k-points) on 16 vCPUs (Intel Xeon), summing to 5.0 min.", "BoltzTraP2, band interpolation and Boltzmann transport (16 atoms, 8 bands, 200 irreducible k-points): 6 s on 4 vCPUs (AMD EPYC).", "Together these used 80 vCPU-minutes."]}}